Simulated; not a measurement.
{"material": "amorphous Al₆₃Si₃₇ oxynitride with 21% N", "family": "silicate, aluminate and oxynitride glasses", "design": {"Al": 63, "Mg": 0, "Sr": 0, "La": 0, "Y": 0, "Sc": 0, "Ta": 0, "Ti": 0, "nitrogen": 21}, "nominal_atomic_percent": {"Al": 24.95, "Si": 14.65, "O": 47.71, "N": 12.68}, "method": "One small cell of this glass, which a learned potential quenched from the melt. r²SCAN in the DFT code relaxed the atoms without spin, in a cell whose volume the potential had set, and HSE06 was run on the result. A gap lies between a cell's highest filled and lowest empty levels at Γ, so tail and defect states count. The formation energy is from the elements' crystals and O₂ and N₂ molecules, with no correction. The quench is many orders of magnitude faster than any real melt's, and the glass has no hydrogen or pores, so a deposited film may be denser or lighter. This composition may crystallise, unmix or lose nitrogen when it is really melted.", "check_against_measurements": "None of these values has been checked against measurements.", "atoms_in_the_cell": {"Al": 20, "N": 10, "O": 37, "Si": 11}, "shows_crystalline_order": false, "formation_energy_ev_per_atom": -2.59, "r2scan_gap_ev": 3.673, "hse06_gap_ev": 4.586, "relaxation": {"converged": true, "steps": 6, "energy_change_ev": -0.085, "largest_force_left_ev_per_angstrom": 0.058}, "structure_from_the_learned_potential": {"cubic_cell_side_angstrom": 9.769, "positions_angstrom": {"Al": [[1.897, 1.003, 0.769], [8.255, 1.578, 9.697], [0.572, 2.794, 2.332], [3.775, 7.53, 3.822], [5.973, 3.721, 5.721], [0.509, 9.629, 6.262], [6.13, 7.85, 5.275], [0.9, 2.518, 5.454], [5.597, 6.157, 7.874], [8.391, 2.724, 7.193], [1.021, 8.901, 2.476], [8.426, 7.802, 3.023], [8.519, 6.546, 9.009], [3.988, 5.367, 5.381], [5.107, 4.856, 2.472], [5.089, 0.661, 0.165], [3.465, 7.601, 0.559], [8.592, 1.208, 4.164], [5.585, 0.696, 4.338], [8.475, 6.837, 5.983]], "N": [[5.399, 8.721, 3.664], [4.079, 6.724, 8.798], [4.506, 6.696, 2.189], [9.06, 5.375, 0.521], [1.927, 8.877, 0.607], [1.581, 1.08, 2.577], [6.908, 1.742, 3.625], [6.625, 4.028, 1.639], [0.947, 4.598, 2.624], [0.279, 7.239, 2.396]], "O": [[1.328, 9.402, 7.753], [6.804, 7.05, 6.832], [4.525, 7.076, 5.413], [1.992, 5.509, 7.405], [5.157, 4.509, 4.277], [7.589, 1.197, 7.926], [3.344, 4.05, 9.049], [3.803, 3.859, 1.913], [6.297, 9.575, 5.862], [6.599, 1.373, 0.821], [4.812, 8.891, 0.949], [8.688, 2.327, 1.61], [7.178, 7.812, 1.768], [1.74, 0.904, 5.341], [0.346, 3.406, 7.003], [0.091, 0.76, 9.705], [9.146, 8.118, 9.112], [9.117, 5.904, 7.456], [9.15, 1.297, 5.971], [5.6, 2.078, 6.233], [4.968, 4.831, 6.785], [1.543, 2.818, 0.715], [0.275, 5.523, 5.276], [3.636, 1.638, 0.41], [8.058, 3.262, 9.018], [9.497, 8.199, 5.882], [7.62, 3.85, 6.154], [2.693, 6.071, 4.294], [1.936, 6.079, 0.382], [3.989, 1.31, 4.07], [9.681, 2.598, 3.995], [6.878, 5.674, 9.092], [2.486, 8.772, 3.687], [7.591, 7.078, 4.437], [2.091, 3.808, 5.064], [9.107, 9.463, 3.35], [5.181, 0.343, 8.266]], "Si": [[0.573, 5.837, 1.521], [0.57, 5.029, 6.834], [0.676, 9.038, 9.164], [7.076, 2.435, 2.113], [2.555, 0.678, 3.896], [7.632, 4.504, 0.323], [3.137, 3.228, 0.637], [2.857, 5.59, 8.812], [1.436, 5.033, 4.141], [6.161, 0.846, 7.135], [5.638, 8.027, 2.141]]}}, "structure_relaxed_by_dft": {"cubic_cell_side_angstrom": 9.769, "positions_angstrom": {"Al": [[1.914, 0.991, 0.786], [8.244, 1.587, 9.703], [0.574, 2.791, 2.335], [3.782, 7.545, 3.828], [5.952, 3.692, 5.716], [0.525, 9.632, 6.282], [6.143, 7.868, 5.268], [0.88, 2.5, 5.451], [5.597, 6.166, 7.871], [8.384, 2.741, 7.194], [1.0, 8.909, 2.489], [8.429, 7.798, 3.018], [8.51, 6.55, 8.993], [4.021, 5.397, 5.379], [5.075, 4.857, 2.467], [5.104, 0.638, 0.156], [3.465, 7.582, 0.581], [8.579, 1.205, 4.173], [5.58, 0.694, 4.32], [8.481, 6.862, 5.984]], "N": [[5.396, 8.723, 3.664], [4.085, 6.708, 8.814], [4.49, 6.701, 2.194], [9.049, 5.406, 0.527], [1.928, 8.873, 0.612], [1.565, 1.081, 2.579], [6.902, 1.752, 3.625], [6.612, 4.038, 1.633], [0.963, 4.597, 2.615], [0.287, 7.243, 2.403]], "O": [[1.344, 9.492, 7.782], [6.803, 7.082, 6.843], [4.543, 7.09, 5.41], [1.956, 5.531, 7.447], [5.148, 4.496, 4.276], [7.575, 1.223, 7.923], [3.341, 4.043, 9.034], [3.792, 3.837, 1.903], [6.351, 9.597, 5.842], [6.607, 1.374, 0.815], [4.814, 8.88, 0.957], [8.681, 2.359, 1.606], [7.177, 7.794, 1.764], [1.742, 0.894, 5.324], [0.343, 3.408, 6.992], [0.055, 0.735, 9.748], [9.168, 8.105, 9.061], [9.091, 5.883, 7.437], [9.164, 1.304, 5.982], [5.547, 2.065, 6.261], [4.975, 4.84, 6.776], [1.553, 2.802, 0.7], [0.297, 5.52, 5.273], [3.65, 1.624, 0.405], [8.057, 3.273, 9.017], [9.524, 8.202, 5.913], [7.591, 3.826, 6.141], [2.71, 6.046, 4.301], [1.951, 6.083, 0.408], [3.991, 1.317, 4.031], [9.667, 2.59, 3.99], [6.881, 5.672, 9.085], [2.491, 8.778, 3.667], [7.594, 7.097, 4.448], [2.088, 3.764, 5.039], [9.094, 9.466, 3.356], [5.211, 0.266, 8.261]], "Si": [[0.577, 5.843, 1.52], [0.561, 5.034, 6.83], [0.678, 9.051, 9.171], [7.081, 2.451, 2.121], [2.56, 0.677, 3.88], [7.632, 4.518, 0.324], [3.143, 3.21, 0.622], [2.853, 5.587, 8.831], [1.455, 5.007, 4.142], [6.156, 0.839, 7.13], [5.641, 8.022, 2.15]]}}, "run_times": ["a learned potential's quench at 7 K/ps in LAMMPS, 4 melts to a run, 4 runs (399 atoms): 5,958 to 5,985 s each on 4 vCPUs (AMD EPYC).", "a learned potential's quench of 6 small cells in LAMMPS (81 atoms): 235 s on 4 vCPUs (AMD EPYC).", "r²SCAN relaxation, 6 runs (78 to 83 atoms): 18 to 45 s each on 16 vCPUs (AMD EPYC).", "r²SCAN single point, 6 runs (78 to 83 atoms): 7 to 15 s each on 16 vCPUs (AMD EPYC, Intel Xeon).", "HSE06 single point, 6 runs (78 to 83 atoms): 12 to 22 s each on 16 vCPUs (AMD EPYC, Intel Xeon)."]}